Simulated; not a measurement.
{"property": "local vibrational modes of a defect", "host": "zinc-blende GaAs", "formula": "GaAs", "defect": "Zn on a site of Ga paired with an interstitial Li", "symbol": "Zn_Ga–Li_i", "charge": "0", "space_group_of_the_host": "F-43m", "series": ["Local modes of an interstitial Li paired with another defect, in zinc-blende GaAs", "Local modes of Zn_Ga–Li_i in zinc-blende GaAs, by charge", "Local modes of Zn_Ga–Li_i(0) across hosts"], "method": "Every value is calculated by DFT, and not measured, in the plane-wave PAW program VASP 6.6.1, and is in the meta-GGA r²SCAN unless it's under another method's name. The cell has 64 sites, on the lattice of r²SCAN in our DFT code, with a shifted 2×2×2 k-mesh, a cutoff of 500 eV and the PAW files As_GW, Ga_d_GW, Li_sv_GW and Zn_GW. Each run began with a rough one in PBEsol. The form and spin that it starts from were the lowest at this charge in HSE06, in a search of many sites, shapes and spins in our DFT code, on an earlier build, in which this charge is stable for some Fermi levels. That leaves out states whose carrier spreads into the host's bands. Such a search misses a lower form in about 4% of cases. r²SCAN relaxed that start, and moved the light atom (Li#1) by ±0.02 Å along three axes. The other force constants began as the perfect supercell's in r²SCAN, with guessed springs for new bonds. Those that a local mode needs were then calculated, by further moves along it, until at least 95% of it lay along calculated moves. That analysis is by our own code. To compare methods, r²SCAN, the screened hybrid HSE06 and the GGAs PBEsol and RPBE were each set to relax the defect in a cell of 64 sites with one k-point, and to move it there along the highest of those modes, up to three (only the highest of a degenerate set), allowing for a small change in their shape. All keep that one lattice. Each method's own would change its values. There is no dispersion term, spin–orbit coupling, temperature or zero-point expansion of the lattice.", "lab_check": "For modes of heavier atoms, r²SCAN passed a check against 45 measured lines in semiconductors, with none in an oxide. It found no mode for one. Its harmonic values of the rest were 2.0% off on average and 9% at worst, and its changes between defects in one host were 8% off, with the right sign in 269 of the 270 that were over 3%. HSE06 was about 2% off, and PBEsol and RPBE 3 to 4% too low. Over both H and heavier atoms, 45 isotope shifts were 4.6% off. Most of the measured lines were read in abstracts, reviews and tables, and no mode in a gap of the host's bands was among them.", "known_error": "No larger cell was tried in this host. In silicon, a cell of this size with this k-mesh mostly gave wavenumbers up to 3% lower than one of 216 sites, and another structure for H beside Pt or Ag. Harder PAW files at 950 eV changed 115 defects' modes by 0.5% on average and 7% at most. Moving every atom changed three defects' by at most 0.2%. A mode near a band's edge can count as local in one cell and not in another, and one can be missed if it's weakly localised, above all in a gap, or if it lies mostly on a displaced neighbour. Under 1,000 cm⁻¹ HSE06's values, which come from its forces, are now and then rough. ", "definitions": "A local mode here lies outside the perfect crystal's phonon bands (over 1% above their top, or in a gap and 2.5% clear of them), and has at least 30% of its kinetic energy on the light atoms and their neighbours. The defect's other atoms may have modes of their own, which are given apart, and only where they were calculated and lie over 2% above the bands. The point group is that of the atoms within about 3 Å of the defect, to 0.05 Å. Modes that it makes degenerate are given as one, at their mean, since the cell's shape and its k-points can split them, and can lower the point group too. Wavenumbers are harmonic unless they're called anharmonic, and are for each element's commonest isotope. Whether a mode shows in infrared absorption or Raman scattering isn't calculated. A light atom's force constants and own wavenumbers are with every other atom held, along its three principal axes, and aren't lines of a spectrum. Its quartiles are those of the wavenumbers among which its kinetic energy along that axis is shared once all atoms move. Inside the host's bands these are rough, since they rest mostly on the perfect crystal's force constants, and are no sharp lines. A small v is a vacancy.", "structure_in_r²SCAN": {"shape": "One Li lies between the sites, with 4 As at 2.47 to 2.53 Å, 1 Zn at 2.79 Å and 5 Ga at 2.87 to 2.94 Å. One Zn lies on a 4-fold site of Ga, with 4 As at 2.42 to 2.48 Å and 1 Li at 2.79 Å. Those two atoms are 2.79 Å apart.", "point_group": "C2v", "atoms_Å": {"Li#1": "0.000 0.000 0.000", "As#2": "-1.438 1.379 1.454", "As#3": "1.455 1.379 -1.439", "As#4": "-1.431 -1.496 -1.431", "As#5": "1.444 -1.492 1.444", "Zn#6": "0.009 2.789 0.008", "Ga#7": "-2.873 -0.059 0.041", "Ga#8": "0.041 -0.060 -2.874", "Ga#9": "-0.025 -0.058 2.888", "Ga#10": "2.888 -0.058 -0.025", "Ga#11": "0.008 -2.944 0.007"}, "largest_force_left_eV/Å": 0.008}, "electrons_in_r²SCAN": {"net_spin_μB": 0, "least_gap_within_one_spin_at_the_k_point_eV": 1.67, "energies_of_other_net_spins_above_it_unrelaxed_with_64_sites_and_one_k_point_eV": {"2 μB": 1.61}}, "top_of_the_host's_phonon_bands_in_r²SCAN": "285 cm⁻¹, from the force constants of a perfect cell of 216 sites. Those lack the long-range field of the longest longitudinal optical waves, which may lie higher, or in a gap. Without that field a gap among the optical bands can also close, and a mode in it then isn't listed.", "local_modes": [{"r²SCAN_wavenumber_cm⁻¹": 402, "degeneracy": 1, "lies": "41% above the host's phonon bands", "shares_of_its_kinetic_energy": {"Li#1": 0.88, "As#2": 0.04, "As#3": 0.04}, "moves_for_a_longest_of_1": {"Li#1": "-0.71 0.00 0.71", "As#2": "0.04 -0.04 -0.04", "As#3": "0.04 0.04 -0.04"}, "changes_of_bonds_with_those_moves": {"Li#1–As#2": -0.9, "Li#1–As#3": 0.9, "Li#1–Ga#7": -0.74, "Li#1–Ga#8": 0.74, "Li#1–Ga#9": -0.74, "Li#1–Ga#10": 0.74}, "direction_of_Li#1's_move": "0° from a ⟨110⟩ direction", "isotopes_in_r²SCAN": [{"change": "⁶Li in place of ⁷Li at Li#1", "wavenumber_cm⁻¹": 430, "shift_cm⁻¹": 28.6}], "by_method_with_64_sites_and_one_k_point_cm⁻¹": {"r²SCAN": 404, "HSE06": 407, "PBEsol": 404, "RPBE": 412}, "methods'_range_as_%_of_their_mean": 2.2}, {"r²SCAN_wavenumber_cm⁻¹": 378, "degeneracy": 1, "lies": "33% above the host's phonon bands", "shares_of_its_kinetic_energy": {"Li#1": 0.86, "As#2": 0.03, "As#3": 0.03, "As#4": 0.03}, "moves_for_a_longest_of_1": {"Li#1": "-0.09 -0.99 -0.10", "As#2": "-0.04 0.03 0.03", "As#3": "0.03 0.03 -0.04", "As#4": "0.03 0.03 0.03"}, "changes_of_bonds_with_those_moves": {"Li#1–As#2": 0.61, "Li#1–As#3": 0.61, "Li#1–As#4": -0.75, "Li#1–As#5": -0.51, "Li#1–Zn#6": 1.03, "Li#1–Ga#7": -0.12, "Li#1–Ga#8": -0.12, "Li#1–Ga#11": -1.02}, "direction_of_Li#1's_move": "8° from a ⟨100⟩ direction", "isotopes_in_r²SCAN": [{"change": "⁶Li in place of ⁷Li at Li#1", "wavenumber_cm⁻¹": 405, "shift_cm⁻¹": 26.5}], "by_method_with_64_sites_and_one_k_point_cm⁻¹": {"r²SCAN": 386, "HSE06": 375, "PBEsol": 381, "RPBE": 386}, "methods'_range_as_%_of_their_mean": 3.0}, {"r²SCAN_wavenumber_cm⁻¹": 363, "degeneracy": 1, "lies": "27% above the host's phonon bands", "shares_of_its_kinetic_energy": {"Li#1": 0.85, "As#5": 0.05, "As#4": 0.04}, "moves_for_a_longest_of_1": {"Li#1": "-0.70 0.13 -0.70", "As#4": "0.04 0.04 0.03", "As#5": "0.04 -0.05 0.04"}, "changes_of_bonds_with_those_moves": {"Li#1–As#4": -0.78, "Li#1–As#5": 0.95, "Li#1–Zn#6": -0.14, "Li#1–Ga#7": -0.72, "Li#1–Ga#8": -0.72, "Li#1–Ga#9": 0.73, "Li#1–Ga#10": 0.73, "Li#1–Ga#11": 0.14}, "direction_of_Li#1's_move": "8° from a ⟨110⟩ direction", "isotopes_in_r²SCAN": [{"change": "⁶Li in place of ⁷Li at Li#1", "wavenumber_cm⁻¹": 388, "shift_cm⁻¹": 25.0}], "by_method_with_64_sites_and_one_k_point_cm⁻¹": {"r²SCAN": 354, "HSE06": 347, "PBEsol": 338, "RPBE": 350}, "methods'_range_as_%_of_their_mean": 4.5}], "light_atoms_in_r²SCAN": [{"atom": "Li#1", "neighbours_Å": {"As#2": 2.467, "As#3": 2.468, "As#4": 2.517, "As#5": 2.53, "Zn#6": 2.789, "Ga#7": 2.874, "Ga#8": 2.875, "Ga#9": 2.889, "Ga#10": 2.889, "Ga#11": 2.944}, "principal_axes": [{"axis": "-0.71 0.00 0.71", "force_constant_eV/Å²": 3.8, "own_wavenumber_cm⁻¹": 384, "quartiles_cm⁻¹": [400, 400, 400]}, {"axis": "0.10 0.99 0.11", "force_constant_eV/Å²": 3.34, "own_wavenumber_cm⁻¹": 360, "quartiles_cm⁻¹": [380, 380, 380]}, {"axis": "-0.70 0.15 -0.70", "force_constant_eV/Å²": 3.05, "own_wavenumber_cm⁻¹": 344, "quartiles_cm⁻¹": [360, 360, 360]}]}], "bonds_by_method_with_64_sites_and_one_k_point_Å": {"mean from Li#1 to As#2, As#3, As#4 and As#5": {"r²SCAN": 2.496, "HSE06": 2.494, "PBEsol": 2.501, "RPBE": 2.501}}, "host_crystal": {"primitive_cell_Å": ["2.8340 -2.8341 0.0000", "-2.8340 0.0000 -2.8340", "2.8340 2.8341 0.0000"], "supercell_matrices": {"64 sites": [[2, 4, 2], [2, 0, 2], [2, 0, -2]]}}, "run_times": ["r²SCAN relaxation, force constants and local modes, in VASP, in the small cell, on a 2×2×2 k-mesh (65 atoms): 3,582 s on 32 vCPUs (Intel Xeon).", "r²SCAN relaxation and displacements, in VASP, in the small cell (65 atoms): 1,449 s on 16 vCPUs (Intel Xeon).", "HSE06 relaxation and displacements, in VASP, in the small cell (65 atoms): 5,318 s on 32 vCPUs (Intel Xeon).", "PBEsol relaxation and displacements, in VASP, in the small cell (65 atoms): 463 s on 16 vCPUs (Intel Xeon).", "RPBE relaxation and displacements, in VASP, in the small cell (65 atoms): 494 s on 16 vCPUs (AMD EPYC).", "r²SCAN single point at another spin, in VASP, in the small cell (65 atoms): 164 s on 32 vCPUs (AMD EPYC)."]}